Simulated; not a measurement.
{"subject": "Diffusion of S in place of Si, with one Si vacancy, along the (114)[1-10] symmetric tilt boundary of MoSi2 (C11b)", "series": ["Vacancies, alone or with a guest, diffusing along the (114)[1-10] symmetric tilt boundary of MoSi2 (C11b), in which the moving element changes", "Diffusion of S in place of Si, with one Si vacancy, along grain boundaries of MoSi2 (C11b), in which the boundary changes"], "method": "Plane-wave PAW r²SCAN, at a cutoff of 450 eV, with no spin–orbit coupling, zero-point energy, tunnelling or entropy. The periodic cell has 144 sites and one defect, 9.1 Å from its images. Its size is fixed, as are the atoms at its second boundary, 12.0 Å away. The perfect crystal's cell has 81 sites, and meshes that are about as dense. The perfect crystal's lowest form was also relaxed in r²SCAN in a cell of 432 sites. That changes its lowest energy by -0.21 eV in r²SCAN, -0.15 eV in PBEsol and -0.17 eV in RPBE, and the segregation energies count from there. The perfect crystal's barriers are still the smaller cell's. A learned potential proposed the defect's forms and the hops between them, some of several atoms at once, within about 4.5 Å of the boundary. An optimiser of ours then relaxed on r²SCAN's forces the forms that might be lowest, and the forms and saddles of the lowest routes, aiming at 0.03 eV/Å, on 4 k-points and with a Gaussian smearing of 0.25 eV. Those runs had no spin. It passed by those of the host's hops that the potential, corrected by the case's DFT results, put about 0.3 eV or more under their route's top. For some lesser hop it found only a path that stays under the route's top, and no saddle. Hops in which atoms pass from site to site in a ring round the cell, or that take an antisite about half its width from the rest of the defect, were left out. Each relaxed hop was traced from end to end, in steps that move no atom by more than about 1 Å, so a short one may have no points but its ends and its top. No frequencies were calculated. Each energy is a single point on 29 k-points, with a search for lower electronic states, extrapolated from a smearing of 0.15 eV. There the program solves a few k-points and interpolates to the rest, and the search's trials take a coarser mesh. The other methods are such single points on r²SCAN's deciding structures, on 29 k-points, scaled to their own volume of MoSi2: PBEsol (300 eV, lengths × 0.9978) and RPBE (300 eV, lengths × 1.0101). Lengths, charges and moments are r²SCAN's. A route is a chain of hops that carries S on without end, at least partly along the named direction, and its migration barrier is its highest point over that defect's lowest form. A guest and its vacancy or extra atom travel together, within about half the cell's width, so routes on which they part are left out. Of the host's atoms only Si was sent from site to site, so forms and routes with antisites weren't sought, though any that turned up count. They could raise or lower the barrier. Each migration barrier counts from the lowest state in its own cell, so where the boundary binds the mover it can have a higher one than the crystal and still carry more.", "known_errors": "In random cases without a gap, a second search, twice as hard and on another potential, changed the easiest direction's value by 0.03 eV on average (2% of the mean value), and by over 0.1 eV in 4 of 32, and the other direction's by 0.02 eV on average (1% of the mean value), and by over 0.1 eV in 3 of 32. In tests, mostly of metals' grain boundaries, a new search in a cell of about twice the area changed the easiest direction's value by 0.15 eV on average (8% of the mean value), and by over 0.1 eV in 7 of 12, and the other direction's by 0.13 eV on average (6% of the mean value), and by over 0.1 eV in 3 of 11. One ordered boundary or interface at 0 K isn't a real one, which is more disordered and has many routes. In MoSi2 and WSi2 a defect's energy can converge slowly with the cell's size. So a weak binding's sign may differ at a lower coverage. ", "lab_check": "Too few measurements could be compared to pass or fail our migration barriers in conducting compounds. The mean error of r²SCAN was 1.56 eV for 3 loosely measured activation energies of guests in films of TiN (205% of their size, with all of ours too high). Such measurements disagree widely, and a film may have open gaps between its grains.", "clean_boundary": {"method": "r²SCAN", "crystal": "C11b", "disorientation_deg": 81.73, "energy_J_m2": 1.927, "excess_volume_A": 0.18, "work_of_separation_J_m2": 3.55, "roomiest_hole_radius_A": 2.0, "roomiest_hole_radius_in_the_bulk_A": 1.73, "repeat_in_coincidence_cells": 1, "found_by": "A search of 1,201 trials on interatomic potentials, ranked by the learned PET-MAD, varied the grains' slide, the boundary's number of atoms and its repeat, at the crystal's composition. r²SCAN relaxed the lowest candidates, and this is the lowest of those that ended soundly, or the simplest that ties with it."}, "in_the_perfect_crystal": [{"defect": "S in place of Si, with one Si vacancy", "searched": {"PET-MAD": {"starts": 42, "forms": 12, "paths": 19}, "r²SCAN": {"forms": 3, "paths": 2, "further_tops_looked_at": 1}}, "forms": [{"form": "A", "S": {"neighbours_A": {"Mo": [2.46, 2.46, 2.47, 2.47]}, "next_atom_beyond_those_A": 2.86, "Voronoi_volume_A3": 15.5, "from_the_nearest_Si_site_A": 0.34, "Bader_charge_e": -0.9}, "emptiest_Si_site_before_it_was_emptied": {"neighbours_A": {"Si": [2.58, 2.63, 2.63, 2.63, 2.63, 3.2, 3.2, 3.2, 3.2], "Mo": [2.6, 2.6, 2.6, 2.6, 2.62]}, "next_atom_beyond_those_A": 4.11, "Voronoi_volume_A3": 13.4}, "nearest_atom_to_that_site_now_A": 2.23, "S_to_that_A": 2.23, "over_the_lowest_form_eV": {"r²SCAN": 0.0}}, {"form": "B", "S": {"neighbours_A": {"Mo": [2.45, 2.56, 2.56, 2.63, 2.71], "Si": [2.66, 2.67, 2.67, 2.82, 3.07, 3.07]}, "next_atom_beyond_those_A": 3.33, "Voronoi_volume_A3": 15.0, "from_the_nearest_Si_site_A": 0.15, "Bader_charge_e": -0.87}, "emptiest_Si_site_before_it_was_emptied": {"neighbours_A": {"Si": [2.58, 2.63, 2.63, 2.63, 2.63, 3.2, 3.2, 3.2, 3.2], "Mo": [2.6, 2.6, 2.6, 2.6, 2.62]}, "next_atom_beyond_those_A": 4.11, "Voronoi_volume_A3": 13.4}, "nearest_atom_to_that_site_now_A": 2.43, "S_to_that_A": 2.5, "over_the_lowest_form_eV": {"r²SCAN": 0.4}}, {"form": "C", "S": {"neighbours_A": {"Mo": [2.51, 2.51, 2.55, 2.55, 2.68], "Si": [2.6, 2.69, 2.69, 2.76, 2.76]}, "next_atom_beyond_those_A": 3.22, "Voronoi_volume_A3": 13.7, "from_the_nearest_Si_site_A": 0.09, "Bader_charge_e": -0.92}, "emptiest_Si_site_before_it_was_emptied": {"neighbours_A": {"Si": [2.58, 2.63, 2.63, 2.63, 2.63, 3.2, 3.2, 3.2, 3.2], "Mo": [2.6, 2.6, 2.6, 2.6, 2.62]}, "next_atom_beyond_those_A": 4.11, "Voronoi_volume_A3": 13.4}, "nearest_atom_to_that_site_now_A": 2.45, "S_to_that_A": 3.15, "over_the_lowest_form_eV": {"r²SCAN": 0.49}}], "main_hops": [{"hop": 1, "between_forms": ["B", "B"], "atoms_that_move_A": [["S", 2.37]], "S_at_the_top": {"neighbours_A": {"Mo": [2.32, 2.37, 2.62], "Si": [2.38, 2.49]}, "next_atom_beyond_those_A": 2.94, "Voronoi_volume_A3": 16.4, "Bader_charge_e": -0.92}, "top_over_its_two_ends_eV": {"r²SCAN": [0.71, 0.71]}, "top_over_the_lowest_form_eV": {"r²SCAN": 1.1}}, {"hop": 2, "between_forms": ["B", "C"], "atoms_that_move_A": [["Si", 2.46]], "Si_at_the_top": {"neighbours_A": {"Si": [2.36, 2.39], "Mo": [2.38, 2.39]}, "next_atom_beyond_those_A": 2.88, "Voronoi_volume_A3": 16.5, "Bader_charge_e": 0.03}, "top_over_its_two_ends_eV": {"r²SCAN": [0.75, 0.66]}, "top_over_the_lowest_form_eV": {"r²SCAN": 1.15}}], "lowest_route_in_any_direction": {"hops_in_a_repeat": 10, "repeat_A": 4.53, "highest_hop": 2, "migration_barrier_eV": {"r²SCAN": 1.15, "PBEsol": 1.12, "RPBE": 1.05}}}], "at_the_boundary": [{"defect": "S in place of Si, with one Si vacancy", "searched": {"PET-MAD": {"starts": 292, "forms": 287, "paths": 383}, "r²SCAN": {"forms": 43, "paths": 22, "further_tops_looked_at": 13}}, "forms": [{"form": "A", "S": {"height_A": 0.61, "neighbours_A": {"Mo": [2.32, 2.43, 2.44]}, "next_atom_beyond_those_A": 2.87, "Voronoi_volume_A3": 17.1, "from_the_nearest_Si_site_A": 0.38, "Bader_charge_e": -0.79}, "emptiest_Si_site_before_it_was_emptied": {"height_A": 0.24, "neighbours_A": {"Si": [2.28, 2.34, 2.5, 2.51, 2.7], "Mo": [2.46, 2.52, 2.66]}, "next_atom_beyond_those_A": 2.99, "Voronoi_volume_A3": 13.2}, "nearest_atom_to_that_site_now_A": 1.55, "S_to_that_A": 4.87, "host_atoms_well_off_their_sites": 2, "over_the_lowest_form_eV": {"r²SCAN": 0.0}}, {"form": "B", "S": {"height_A": 0.35, "neighbours_A": {"Mo": [2.32, 2.43, 2.44]}, "next_atom_beyond_those_A": 2.86, "Voronoi_volume_A3": 17.1, "from_the_nearest_Si_site_A": 1.05, "Bader_charge_e": -0.78}, "emptiest_Si_site_before_it_was_emptied": {"height_A": 0.24, "neighbours_A": {"Si": [2.28, 2.34, 2.5, 2.51, 2.7], "Mo": [2.46, 2.52, 2.66]}, "next_atom_beyond_those_A": 2.99, "Voronoi_volume_A3": 13.2}, "nearest_atom_to_that_site_now_A": 1.53, "S_to_that_A": 1.53, "host_atoms_well_off_their_sites": 2, "over_the_lowest_form_eV": {"r²SCAN": 0.03}}, {"form": "C", "S": {"height_A": 0.36, "neighbours_A": {"Mo": [2.39, 2.41, 2.43]}, "next_atom_beyond_those_A": 2.86, "Voronoi_volume_A3": 17.7, "from_the_nearest_Si_site_A": 1.07, "Bader_charge_e": -0.81}, "emptiest_Si_site_before_it_was_emptied": {"height_A": 0.24, "neighbours_A": {"Si": [2.28, 2.34, 2.5, 2.51, 2.7], "Mo": [2.46, 2.52, 2.66]}, "next_atom_beyond_those_A": 2.99, "Voronoi_volume_A3": 13.2}, "nearest_atom_to_that_site_now_A": 1.51, "S_to_that_A": 1.51, "over_the_lowest_form_eV": {"r²SCAN": 0.05}}, {"form": "D", "S": {"height_A": 1.45, "neighbours_A": {"Mo": [2.43, 2.54, 2.61, 2.66, 2.72], "Si": [2.58, 2.65, 2.7, 2.9]}, "next_atom_beyond_those_A": 3.32, "Voronoi_volume_A3": 15.4, "from_the_nearest_Si_site_A": 0.3, "Bader_charge_e": -0.91}, "emptiest_Si_site_before_it_was_emptied": {"height_A": 0.24, "neighbours_A": {"Si": [2.28, 2.34, 2.5, 2.51, 2.7], "Mo": [2.46, 2.52, 2.66]}, "next_atom_beyond_those_A": 2.99, "Voronoi_volume_A3": 13.2}, "nearest_atom_to_that_site_now_A": 1.97, "S_to_that_A": 2.04, "over_the_lowest_form_eV": {"r²SCAN": 0.78}}, {"form": "E", "S": {"height_A": 0.3, "neighbours_A": {"Si": [2.25, 2.34, 2.76], "Mo": [2.4, 2.5, 2.57]}, "next_atom_beyond_those_A": 3.04, "Voronoi_volume_A3": 15.2, "from_the_nearest_Si_site_A": 0.62, "Bader_charge_e": -1.17}, "emptiest_Si_site_before_it_was_emptied": {"height_A": 0.73, "neighbours_A": {"Si": [2.39, 2.44, 2.5, 2.51, 2.86, 2.94], "Mo": [2.47, 2.6, 2.6, 2.69]}, "next_atom_beyond_those_A": 3.25, "Voronoi_volume_A3": 13.4}, "nearest_atom_to_that_site_now_A": 1.8, "S_to_that_A": 2.09, "host_atoms_well_off_their_sites": 1, "over_the_lowest_form_eV": {"r²SCAN": 1.73}}, {"form": "F", "S": {"height_A": 2.89, "neighbours_A": {"Mo": [2.45, 2.51, 2.52, 2.55, 2.73], "Si": [2.69, 2.7, 2.73, 2.77, 2.78]}, "next_atom_beyond_those_A": 3.12, "Voronoi_volume_A3": 13.7, "from_the_nearest_Si_site_A": 0.13, "Bader_charge_e": -0.93}, "emptiest_Si_site_before_it_was_emptied": {"height_A": 1.65, "neighbours_A": {"Si": [2.39, 2.54, 2.59, 2.62, 2.7, 2.82, 3.11, 3.15], "Mo": [2.54, 2.55, 2.55, 2.77]}, "next_atom_beyond_those_A": 3.59, "Voronoi_volume_A3": 13.4}, "nearest_atom_to_that_site_now_A": 1.96, "S_to_that_A": 3.11, "over_the_lowest_form_eV": {"r²SCAN": 2.12}}, {"form": "G", "S": {"height_A": 1.73, "neighbours_A": {"Mo": [2.35, 2.42, 2.51], "Si": [2.42, 2.43, 2.51]}, "next_atom_beyond_those_A": 2.91, "Voronoi_volume_A3": 13.9, "from_the_nearest_Si_site_A": 0.33, "Bader_charge_e": -1.09}, "emptiest_Si_site_before_it_was_emptied": {"height_A": 3.01, "neighbours_A": {"Mo": [2.57, 2.6, 2.61, 2.63, 2.68], "Si": [2.57, 2.63, 2.63, 2.63, 2.64, 3.11, 3.15, 3.18, 3.2]}, "next_atom_beyond_those_A": 4.08, "Voronoi_volume_A3": 13.4}, "nearest_atom_to_that_site_now_A": 2.33, "S_to_that_A": 2.85, "over_the_lowest_form_eV": {"r²SCAN": 2.6}}], "main_hops": [{"hop": 1, "between_forms": ["D", "E"], "atoms_that_move_A": [["Si", 1.84], ["S", 1.74]], "S_at_the_top": {"height_A": 0.22, "neighbours_A": {"Si": [2.22, 2.35], "Mo": [2.33, 2.56, 2.63]}, "next_atom_beyond_those_A": 2.86, "Voronoi_volume_A3": 15.2, "Bader_charge_e": -1.17}, "top_over_its_two_ends_eV": {"r²SCAN": [1.39, 0.44]}, "top_over_the_lowest_form_eV": {"r²SCAN": 2.17}}, {"hop": 2, "between_forms": ["F", "G"], "atoms_that_move_A": [["S", 2.8]], "S_at_the_top": {"height_A": 2.78, "neighbours_A": {"Si": [2.2, 2.22], "Mo": [2.35, 2.39, 2.5]}, "next_atom_beyond_those_A": 3.03, "Voronoi_volume_A3": 15.1, "Bader_charge_e": -1.36}, "top_over_its_two_ends_eV": {"r²SCAN": [1.37, 0.89]}, "top_over_the_lowest_form_eV": {"r²SCAN": 3.49}}], "lowest_route_along_[1-10]": {"hops_in_a_repeat": 12, "repeat_A": {"[1-10]": 4.53, "[22-1]": 0.0}, "highest_hop": 1, "migration_barrier_eV": {"r²SCAN": 2.17, "PBEsol": 2.13, "RPBE": 2.07}}, "lowest_route_along_[22-1]": {"hops_in_a_repeat": 24, "repeat_A": {"[1-10]": 2.26, "[22-1]": 5.98}, "highest_hop": 2, "migration_barrier_eV": {"r²SCAN": 3.49, "PBEsol": 3.6, "RPBE": 3.45}}}], "result": {"in the perfect crystal": {"migration_barrier_eV": {"r²SCAN": 1.15, "PBEsol": 1.12, "RPBE": 1.05}}, "along [1-10]": {"migration_barrier_eV": {"r²SCAN": 2.17, "PBEsol": 2.13, "RPBE": 2.07}}, "along [22-1]": {"migration_barrier_eV": {"r²SCAN": 3.49, "PBEsol": 3.6, "RPBE": 3.45}}, "segregation_energy_eV_negative_if_bound": {"r²SCAN": -2.55, "PBEsol": -2.57, "RPBE": -2.48}, "easiest_top_over_the_lowest_state_in_the_perfect_crystal_eV": {"r²SCAN": -0.38, "PBEsol": -0.44, "RPBE": -0.41}, "easiest_direction_less_the_perfect_crystal_eV": {"r²SCAN": 1.02, "PBEsol": 1.01, "RPBE": 1.02}, "agreement": "The methods agree on the sign. In r²SCAN, PBEsol and RPBE the migration barrier is higher along the boundary. They span 0.01 eV, or 1% of the largest.", "with_the_segregation_energy_counted": {"about": "That difference plus the segregation energy is the change in the activation energy of the flux that this defect carries, while it's dilute and in equilibrium with the perfect crystal. A strongly bound one soon fills its sites, and then gains less. Another defect may carry more.", "easiest_direction_less_the_perfect_crystal_eV": {"r²SCAN": -1.53, "PBEsol": -1.57, "RPBE": -1.45}, "agreement": "The methods agree on the sign. In r²SCAN, PBEsol and RPBE that flux has a lower activation energy along the boundary. They span 0.12 eV, or 8% of the largest."}, "log10_rates": {"about": "The common logarithm of (kT/h) exp(−E/kT), per second, with that migration barrier as E. The prefactor is assumed, and entropies and correlation are left out, so it may be off by a few powers of ten. It's for a defect that is already there.", "at_100_C": {"easiest direction": {"r²SCAN": -16.4, "PBEsol": -15.9, "RPBE": -15.1, "spread": 1.3}, "perfect crystal": {"r²SCAN": -2.6, "PBEsol": -2.2, "RPBE": -1.3, "spread": 1.3}}, "at_400_C": {"easiest direction": {"r²SCAN": -3.1, "PBEsol": -2.8, "RPBE": -2.4, "spread": 0.7}, "perfect crystal": {"r²SCAN": 4.5, "PBEsol": 4.8, "RPBE": 5.3, "spread": 0.8}}}}, "structures": {"of": "S in place of Si, with one Si vacancy, at the boundary, relaxed in r²SCAN", "cell_A": [[6.792, -5.9819, 0.0], [6.792, 5.9819, 0.0], [0.0, 0.0, 24.0344]], "boundary_at_z_A": 12.02, "symbols": "Mo Mo Mo Mo Mo Mo Si Si Si Si Si Si Si Si Si Si Si Si Si Si Si Si Si Si Mo Mo Mo Mo Mo Mo Mo Mo Mo Mo Mo Mo Mo Mo Mo Mo Mo Mo Mo Mo Mo Mo Mo Mo Mo Mo Mo Mo Mo Mo Mo Mo Mo Mo Mo Mo Mo Mo Mo Mo Mo Mo Si Si Si Si Si Si Si Si Si Si Si Si Si Si Si Si Si Si Si Si Si Si Si Si Si Si Si Si Si Si Si Si Si Si Si Si Si Si Si Si Si Si Si Si Si Si Si Si Si Si Si Si Si Si Si Si Si Si Si Si Si Si Si Si Si Si Si Si Si Si Si Si Si Si Si Si S", "lowest_form_A": [[0.06, 5.03, 0.49], [-0.24, 0.86, 22.92], [4.58, 5.03, 0.49], [4.29, 0.86, 22.92], [9.11, 5.03, 0.49], [8.82, 0.86, 22.92], [0.8, 2.63, 0.24], [2.66, 1.52, 0.98], [2.45, 4.25, 1.65], [2.05, 0.12, 22.04], [-0.24, 3.44, 22.35], [2.27, 4.42, 23.31], [5.33, 2.63, 0.24], [7.18, 1.52, 0.98], [6.98, 4.25, 1.65], [6.58, 0.12, 22.04], [4.29, 3.44, 22.35], [6.79, 4.42, 23.31], [9.86, 2.63, 0.24], [11.71, 1.52, 0.98], [11.51, 4.25, 1.65], [11.11, 0.12, 22.04], [8.82, 3.44, 22.35], [11.32, 4.42, 23.31], [0.24, 0.78, 2.06], [2.46, 2.51, 3.52], [0.19, 4.22, 4.99], [-2.08, 5.94, 6.47], [2.45, 1.66, 7.98], [0.17, 3.36, 9.35], [2.48, 5.11, 10.89], [2.23, 0.93, 12.53], [2.07, 5.19, 14.11], [-0.18, 3.43, 15.62], [2.09, 1.73, 17.01], [4.33, 0.04, 18.49], [-0.19, 4.33, 19.99], [2.07, 2.63, 21.43], [4.76, 0.78, 2.06], [6.98, 2.52, 3.52], [4.72, 4.22, 5.0], [2.45, 5.94, 6.47], [6.97, 1.67, 7.99], [4.69, 3.37, 9.45], [6.95, 5.16, 10.94], [6.74, 0.79, 12.51], [6.59, 5.21, 14.06], [4.36, 3.42, 15.56], [6.62, 1.75, 17.0], [8.87, 0.04, 18.5], [4.34, 4.33, 19.98], [6.6, 2.63, 21.43], [9.29, 0.78, 2.06], [11.51, 2.51, 3.51], [9.25, 4.22, 5.0], [6.98, 5.94, 6.48], [11.5, 1.66, 7.95], [9.22, 3.38, 9.45], [11.55, 5.13, 10.89], [11.33, 0.96, 12.46], [11.21, 5.14, 14.0], [8.89, 3.46, 15.51], [11.13, 1.74, 17.0], [13.4, 0.04, 18.49], [8.86, 4.33, 19.98], [11.13, 2.63, 21.43], [0.17, 3.35, 2.56], [0.21, 5.94, 3.01], [2.46, 5.09, 4.05], [0.19, 1.66, 4.49], [2.45, 0.8, 5.52], [2.45, 3.37, 5.98], [0.18, 2.52, 6.99], [0.18, 5.1, 7.45], [2.44, 4.24, 8.47], [0.18, 0.8, 8.93], [0.2, 5.88, 9.95], [2.32, 2.57, 10.42], [0.09, 1.67, 11.32], [2.94, 3.35, 12.66], [-0.12, 1.71, 13.67], [2.0, 2.61, 14.65], [2.07, 0.0, 15.0], [-0.2, 0.86, 16.06], [2.1, 4.32, 16.52], [-0.19, 5.18, 17.53], [-0.19, 2.61, 17.99], [2.07, 3.45, 19.02], [2.07, 0.88, 19.49], [-0.2, 1.74, 20.49], [2.06, 5.19, 20.92], [4.7, 3.35, 2.56], [4.74, 5.94, 3.01], [6.99, 5.09, 4.06], [4.72, 1.66, 4.5], [6.98, 0.81, 5.52], [6.98, 3.38, 5.99], [4.71, 2.52, 7.01], [4.71, 5.1, 7.47], [6.97, 4.24, 8.52], [4.7, 0.82, 8.92], [4.67, 5.93, 9.97], [6.92, 2.62, 10.52], [4.64, 1.64, 11.28], [4.89, 4.43, 12.09], [4.51, 1.67, 13.66], [6.63, 2.66, 14.48], [6.65, -0.02, 15.07], [4.36, 0.88, 16.05], [6.6, 4.31, 16.47], [4.35, 5.18, 17.5], [4.35, 2.62, 17.97], [6.6, 3.45, 19.01], [6.6, 0.89, 19.48], [4.33, 1.74, 20.48], [6.59, 5.19, 20.92], [9.22, 3.35, 2.56], [9.26, 5.94, 3.02], [11.51, 5.09, 4.05], [9.24, 1.66, 4.5], [11.51, 0.8, 5.51], [11.51, 3.37, 5.97], [9.24, 2.54, 7.02], [9.23, 5.1, 7.49], [11.48, 4.25, 8.47], [9.24, 0.81, 8.92], [9.21, 5.91, 10.04], [11.58, 2.53, 10.32], [8.99, 1.54, 11.3], [10.43, 3.31, 12.21], [8.59, 4.43, 12.94], [8.89, 1.67, 13.68], [11.21, 2.6, 14.55], [11.1, -0.02, 14.96], [8.89, 0.88, 16.07], [11.14, 4.3, 16.5], [8.87, 5.17, 17.5], [8.87, 2.61, 17.97], [11.13, 3.45, 19.01], [11.13, 0.89, 19.48], [8.86, 1.74, 20.48], [11.12, 5.19, 20.92], [-0.47, 4.49, 12.63]], "top_of_the_easiest_route_A": [[0.06, 5.03, 0.49], [-0.24, 0.86, 22.92], [4.58, 5.03, 0.49], [4.29, 0.86, 22.92], [9.11, 5.03, 0.49], [8.82, 0.86, 22.92], [0.8, 2.63, 0.24], [2.66, 1.52, 0.98], [2.45, 4.25, 1.65], [2.05, 0.12, 22.04], [-0.24, 3.44, 22.35], [2.27, 4.42, 23.31], [5.33, 2.63, 0.24], [7.18, 1.52, 0.98], [6.98, 4.25, 1.65], [6.58, 0.12, 22.04], [4.29, 3.44, 22.35], [6.79, 4.42, 23.31], [9.86, 2.63, 0.24], [11.71, 1.52, 0.98], [11.51, 4.25, 1.65], [11.11, 0.12, 22.04], [8.82, 3.44, 22.35], [11.32, 4.42, 23.31], [0.26, 0.78, 2.06], [2.48, 2.5, 3.51], [0.24, 4.21, 4.99], [-2.02, 5.92, 6.48], [2.49, 1.61, 7.95], [0.24, 3.4, 9.43], [2.53, 5.12, 10.93], [2.14, 1.0, 12.61], [2.0, 5.25, 14.11], [-0.22, 3.48, 15.46], [2.03, 1.78, 17.02], [4.3, 0.06, 18.48], [-0.22, 4.34, 19.98], [2.06, 2.63, 21.43], [4.79, 0.78, 2.06], [7.01, 2.5, 3.51], [4.76, 4.2, 5.0], [2.51, 5.91, 6.49], [7.04, 1.63, 7.96], [4.81, 3.37, 9.44], [7.08, 5.09, 10.92], [6.69, 0.94, 12.52], [6.5, 5.18, 14.06], [4.3, 3.48, 15.54], [6.56, 1.78, 17.01], [8.83, 0.06, 18.49], [4.31, 4.34, 19.98], [6.59, 2.63, 21.43], [9.32, 0.78, 2.06], [11.54, 2.5, 3.52], [9.29, 4.2, 5.0], [7.02, 5.9, 6.44], [11.56, 1.65, 7.97], [9.3, 3.34, 9.43], [11.66, 5.11, 10.94], [11.16, 0.94, 12.58], [11.05, 5.2, 14.06], [8.82, 3.48, 15.52], [11.1, 1.78, 17.01], [13.36, 0.06, 18.48], [8.84, 4.34, 19.98], [11.12, 2.64, 21.43], [0.18, 3.34, 2.56], [0.23, 5.93, 3.01], [2.5, 5.07, 4.06], [0.22, 1.64, 4.49], [2.5, 0.8, 5.54], [2.5, 3.35, 6.0], [0.26, 2.52, 7.0], [0.26, 5.08, 7.47], [2.56, 4.14, 8.57], [0.14, 0.67, 8.74], [0.24, 5.92, 10.03], [0.79, 1.44, 10.72], [-0.28, 4.43, 13.02], [-0.23, 1.68, 13.54], [2.04, 2.64, 14.59], [2.03, 0.05, 15.03], [-0.23, 0.92, 16.02], [2.04, 4.34, 16.5], [-0.23, 5.2, 17.51], [-0.22, 2.62, 17.99], [2.04, 3.47, 19.02], [2.04, 0.9, 19.49], [-0.22, 1.75, 20.48], [2.04, 5.2, 20.93], [4.71, 3.34, 2.56], [4.76, 5.93, 3.01], [7.02, 5.07, 4.04], [4.75, 1.64, 4.5], [7.03, 0.78, 5.51], [7.02, 3.34, 5.97], [4.75, 2.5, 7.02], [4.74, 5.07, 7.5], [7.03, 4.18, 8.47], [4.76, 0.81, 8.94], [4.77, 5.88, 10.1], [7.08, 2.52, 10.33], [4.27, 1.6, 11.22], [5.84, 3.31, 12.13], [4.13, 4.48, 13.09], [4.33, 1.73, 13.64], [6.58, 2.65, 14.56], [6.54, 0.07, 15.02], [4.29, 0.91, 16.05], [6.56, 4.34, 16.5], [4.3, 5.2, 17.52], [4.3, 2.62, 17.99], [6.57, 3.47, 19.02], [6.57, 0.9, 19.48], [4.31, 1.75, 20.49], [6.57, 5.2, 20.92], [9.24, 3.34, 2.56], [9.29, 5.93, 3.02], [11.55, 5.08, 4.06], [9.28, 1.64, 4.5], [11.55, 0.78, 5.51], [11.56, 3.36, 5.99], [9.29, 2.5, 7.01], [9.31, 5.07, 7.48], [11.58, 4.22, 8.51], [9.33, 0.75, 8.92], [9.37, 5.82, 10.02], [11.75, 2.46, 10.42], [9.04, 1.52, 11.29], [10.52, 3.34, 12.2], [8.66, 4.48, 13.0], [8.84, 1.73, 13.66], [11.12, 2.63, 14.55], [11.09, 0.07, 15.05], [8.83, 0.91, 16.06], [11.1, 4.34, 16.48], [8.83, 5.2, 17.52], [8.83, 2.63, 17.99], [11.1, 3.47, 19.02], [11.1, 0.9, 19.48], [8.84, 1.75, 20.49], [11.1, 5.2, 20.92], [1.37, 3.29, 11.79]]}, "run_times": ["search for forms and paths on the learned potential PET-MAD (143 atoms): 3,984 s on 16 vCPUs (AMD EPYC).", "r²SCAN relaxations of forms, paths and saddles in the DFT code, 77 runs (80 to 143 atoms): 75 to 1,936 s each on 8 vCPUs (AMD EPYC, AMD EPYC 9755, Intel Xeon, Intel Xeon 6975P-C).", "search for forms and paths on the learned potential PET-MAD, 16 runs (80 to 143 atoms): 3 to 2,200 s each on 8 vCPUs (AMD EPYC, Intel Xeon).", "r²SCAN single point, with a search for lower electronic states, in the DFT code, 11 runs (143 to 432 atoms): 26 to 69 s each on one H100.", "PBEsol stresses of the perfect crystal, for its lattice, in the DFT code (3 atoms): 20 s on 16 vCPUs (AMD EPYC).", "PBEsol single point, with a search for lower electronic states, in the DFT code, 6 runs (143 to 432 atoms): 18 to 35 s each on one H100.", "RPBE stresses of the perfect crystal, for its lattice, in the DFT code (3 atoms): 19 s on 16 vCPUs (AMD EPYC).", "RPBE single point, with a search for lower electronic states, in the DFT code, 6 runs (143 to 432 atoms): 16 to 32 s each on one H100.", "r²SCAN single point, with a search for lower electronic states, in the DFT code (144 atoms): 28 s on one H200.", "PBEsol single point, with a search for lower electronic states, in the DFT code (144 atoms): 20 s on one H200.", "RPBE single point, with a search for lower electronic states, in the DFT code (144 atoms): 15 s on one H200.", "r²SCAN single point, with a search for lower electronic states, in the DFT code, 7 runs (80 to 81 atoms): 231 to 630 s each on 8 vCPUs (AMD EPYC, AMD EPYC 9755, Intel Xeon).", "PBEsol single point, with a search for lower electronic states, in the DFT code, 5 runs (80 to 81 atoms): 78 to 146 s each on 8 vCPUs (AMD EPYC, AMD EPYC 9755, Intel Xeon).", "RPBE single point, with a search for lower electronic states, in the DFT code, 5 runs (80 to 81 atoms): 89 to 196 s each on 8 vCPUs (AMD EPYC, AMD EPYC 9755).", "r²SCAN relaxation (80 atoms): 58 s on 8 vCPUs (AMD EPYC).", "rev-vdW-DF2 stresses of the perfect crystal, for its lattice, in the DFT code (3 atoms): 36 s on 16 vCPUs (Intel Xeon).", "rev-vdW-DF2 single point, with a search for lower electronic states, in the DFT code, 2 runs (80 to 81 atoms): 112 to 144 s each on 8 vCPUs (AMD EPYC, Intel Xeon).", "r²SCAN relaxation (431 atoms): 15 s on one H100.", "rev-vdW-DF2 single point, with a search for lower electronic states, in the DFT code, 2 runs (431 to 432 atoms): 26 to 34 s each on one H100."]}